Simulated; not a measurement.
{"material": "P4/mmm TiAl(101) on Pnma ScAlO₃(100)", "family": "metals on semiconductors and insulators", "design": {"substrate": "ScAlO3", "film": "TiAl", "fit": 1}, "method": "One abrupt interface between two stoichiometric slabs in vacuum, at 0 K, with the film strained to the substrate. Indices are on the axes of each space group's standard setting. Each crystal was relaxed beforehand in r²SCAN+rVV10 in VASP. The learned potential PET-MAD ranked its faces and endings, and with D3 chose the arrangement, and but for magnetic metals and some other magnets set the film's thinning and inner displacements and each slab's far face, which DFT holds as they are. r²SCAN+rVV10 in our DFT code (PAW, 480 eV, dipole correction) relaxed up to 6 Å on each side of the interface, and the same atoms of each slab alone, for up to three pairs of endings. The values are those of the pair with the highest work of separation less the cost of its two cuts, which is the potential's less what the bare slabs gain in DFT. Band edges are those of the unstrained bulk crystals in HSE06, plus any spin–orbit shift from r²SCAN in VASP, lined up by the atoms' potentials in each slab's middle, and followed to the interface along any field there.", "check_against_measurements": {"summary": "The barriers were compared with published measurements on 249 pairs, whatever face was measured and with a pair's two barriers related by its measured gap, and were 0.45 eV off for electrons and 0.53 for holes (root mean square), with the largest misses on wide gaps. Their differences between two substrates under one metal beat predicting none, though for electrons only narrowly without the gaps of over 5 eV, but those between two metals on one substrate didn't: they were 0.44 eV off against 0.38, though 70% of those measured at 0.2 eV or more had the right sign. The works were compared with those of 62 pairs, mostly from liquid drops on ceramics or glass and then raised by 28% (the median by which the solid metals' calculated surface energies exceed their liquids' measured surface tensions), and were 0.76 J/m² too high on average, most of all on nitrides, SiC and diamond, and their differences were worse than predicting none (1.04 against 0.54 J/m²). The dipole is unchecked. Where two metals' barriers were calculated to differ by 0.65 eV or more, the measured difference was typically a third of that, so a ranking of metals is the calculation's, and may not hold in real contacts. The 25 electron barriers that were calculated at 0.6 eV or less, with 1.5 eV or more for holes, were 0.5 eV too low on average. About a fifth of the library was added after this comparison: most of its magnets, ordered alloys and semimetals, every crystal of over 24 atoms, and those with Pr, Nd or a noble gas. Eleven electron barriers with those metals, seven of them Cr's, were then 0.77 eV off, or 0.43 without Cr on BN, which was 2.2 eV too low. Three more were stopped unfinished.", "properties": {"electron barrier": {"bar": "missed, with an error in a change of substrate of 0.63 eV, against a bar of 0.40 and 1.31 for predicting no change", "least_change_taken_as_resolved": "0.65 eV"}, "hole barrier": {"bar": "missed, with an error in a change of substrate of 0.80 eV, against a bar of 0.40 and 1.71 for predicting no change", "least_change_taken_as_resolved": "0.8 eV"}}, "failed": {"a barrier's change between two metals on one substrate": "an error of 0.44 eV, against a bar of 0.40 and 0.38 for predicting no change", "work of separation": "an error in a change of 1.04 J/m², against a bar of 0.45 and 0.54 for predicting no change"}}, "known_limit": "Against measurements of liquid metals on crystals with a gap, this method's works of separation did worse than predicting no change. They are those of ideal, clean faces, and can be many times the measured ones, above all on diamond, SiC and nitrides.", "warnings": ["Nothing tests how far the two crystals would react in time, or whether this interface could be grown. Other faces, endings or oxygen contents can give very different values."], "substrate": {"formula": "ScAlO3", "space_group": "Pnma", "lattice_lengths_A": [5.224, 7.183, 4.926], "face": "(100)", "cells_in_the_ending": 1, "outer_planes_before_relaxing": "O₂, ScO at 0.7 Å, Al₂O at 1.1 Å, Sc at 1.4 Å", "on_the_relaxed_bare_face": "each element's outermost atom lies at a depth of 0.0 Å for O, 0.6 Å for Sc and 0.9 Å for Al", "hse06_gap_eV": 6.54, "r2scan_rvv10_gap_without_spin_orbit_coupling_eV": 5.15, "spin_orbit_coupling_included": false, "bare_ionisation_energy_eV": 7.93, "bare_electron_affinity_eV": 1.39}, "film": {"formula": "TiAl", "space_group": "P4/mmm", "lattice_lengths_A": [2.806, 2.806, 4.061], "face": "(101)", "cells_in_the_ending": 1, "outer_planes_before_relaxing": "TiAl, TiAl at 2.3 Å", "on_the_relaxed_bare_face": "each element's outermost atom lies at a depth of 0.0 Å for Al and 0.1 Å for Ti", "note": "The lattice lengths are the unstrained crystal's, and the bare levels the strained film's.", "bare_work_function_eV": 4.43}, "fit": "5 cells of TiAl(101) on 2 of ScAlO₃(100), with [10-1] along [001], in 70.8 Å² and 190 atoms; the film is strained by +2.4% and −0.2% in the plane and −0.4% along its normal", "values": {"electron_barrier_eV": 1.96, "hole_barrier_eV": 4.58, "work_of_separation_J_per_m2": 1.96, "shortest_distance_across_A": 1.95, "interface_dipole_eV": 1.08}, "standard_errors": {}, "definitions": {"electron_barrier_eV": "The substrate's conduction edge less the Fermi level.", "hole_barrier_eV": "The Fermi level less the substrate's valence edge.", "work_of_separation_J_per_m2": "The energy to part the interface into two relaxed slabs, with the film still strained.", "shortest_distance_across_A": "The shortest distance between an atom of the substrate and one of the film.", "interface_dipole_eV": "How far joining raises the film's levels against the substrate's, from where a common vacuum level puts them."}, "search": ["the learned potential PET-MAD, with D3's dispersion, relaxed 32 placings, and has a work of separation of 2.28 J/m² for this one", "ScAlO₃ ends, before relaxing and in one cell of its face, in O₂, ScO at 0.7 Å, Al₂O at 1.1 Å, Sc at 1.4 Å", "TiAl ends, before relaxing and in one cell of its face, in TiAl, TiAl at 2.3 Å", "TiAl's (101) is (111) on the fcc-like axes that are often used for it"], "other_endings": [], "bonding": "shortest distance across 1.95 Å (Ti–O, the film's atom first); contacts within 1.17 times their covalent radii and 0.7 Å of both atoms' shortest: Ti–O 8.5 per nm² at 1.95–2.23 Å, Al–Sc 2.8 per nm² at 2.88 Å", "structure": {"cell_A": [[4.926, 0.0, 0.0], [0.0, 14.366, 0.0], [0.0, 0.0, 43.2]], "symbols": "O O Sc O Al Al O Sc O O O O Sc O Al Al O Sc O O O O Sc O Al Al O Sc O O O O Sc O Al Al O Sc O O O O Sc O Al Al O Sc O O O O Sc O Al Al O Sc O O O O Sc O Al Al O Sc O O O O Sc O Al Al O Sc O O O O Sc O Al Al O Sc O O O O Sc O Al Al O Sc O O O O Sc O Al Al O Sc O O O O Sc O Al Al O Sc O O O O Sc O Al Al O Sc O O O O Sc O Al Al O Sc O O Ti Al Ti Al Ti Al Ti Al Ti Al Ti Al Ti Al Ti Al Ti Al Ti Al Ti Al Ti Al Ti Al Ti Al Ti Al Ti Al Ti Al Ti Al Ti Al Ti Al Ti Al Ti Al Ti Al Ti Al Ti Al", "substrate_atoms": 140, "positions_from_the_learned_potential_A": [[3.26, 3.43, 7.36], [3.26, 0.16, 7.36], [2.61, 5.39, 7.96], [0.54, 1.8, 7.9], [4.82, 0.12, 8.31], [4.82, 3.47, 8.31], [4.58, 5.39, 8.29], [2.49, 1.8, 8.37], [1.48, 4.02, 9.2], [1.48, 6.75, 9.2], [4.0, 3.17, 9.88], [4.0, 0.42, 9.88], [0.15, 5.39, 10.45], [1.85, 1.8, 10.55], [2.45, 0.03, 10.8], [2.45, 3.56, 10.8], [3.04, 5.39, 10.98], [4.83, 1.8, 11.21], [0.96, 4.04, 11.85], [0.96, 6.74, 11.85], [3.4, 3.16, 12.41], [3.4, 0.43, 12.41], [2.36, 5.39, 13.06], [0.59, 1.8, 13.2], [0.0, 0.0, 13.43], [0.0, 3.59, 13.43], [4.34, 5.39, 13.65], [2.57, 1.8, 13.79], [1.52, 4.03, 14.45], [1.52, 6.75, 14.45], [3.98, 3.16, 15.02], [3.98, 0.43, 15.02], [0.1, 5.39, 15.68], [1.88, 1.8, 15.82], [2.46, 0.0, 16.04], [2.46, 3.59, 16.04], [3.05, 5.39, 16.27], [4.82, 1.8, 16.41], [0.94, 4.03, 17.06], [0.94, 6.75, 17.06], [3.4, 3.16, 17.64], [3.4, 0.43, 17.64], [2.36, 5.39, 18.29], [0.59, 1.8, 18.43], [0.0, 0.0, 18.65], [0.0, 3.59, 18.65], [4.34, 5.39, 18.88], [2.57, 1.8, 19.02], [1.52, 4.03, 19.67], [1.52, 6.75, 19.67], [3.99, 3.17, 20.28], [3.98, 0.44, 20.26], [0.12, 5.39, 20.87], [1.89, 1.8, 21.09], [2.46, 14.36, 21.23], [2.47, 3.61, 21.26], [3.07, 5.39, 21.51], [4.82, 1.8, 21.61], [0.96, 4.04, 22.3], [0.97, 6.73, 22.3], [3.4, 3.21, 22.93], [3.41, 0.42, 22.87], [2.42, 5.38, 23.52], [0.47, 1.82, 23.71], [4.91, 14.29, 23.83], [0.03, 3.66, 23.87], [4.39, 5.39, 24.19], [2.45, 1.75, 24.12], [1.6, 3.92, 24.93], [1.6, 6.85, 24.94], [3.26, 10.62, 7.36], [3.26, 7.34, 7.36], [2.61, 12.57, 7.96], [0.54, 8.98, 7.9], [4.82, 7.3, 8.31], [4.82, 10.66, 8.31], [4.58, 12.57, 8.29], [2.49, 8.98, 8.37], [1.48, 11.2, 9.2], [1.48, 13.94, 9.2], [4.0, 10.35, 9.88], [4.0, 7.61, 9.88], [0.15, 12.57, 10.45], [1.85, 8.98, 10.55], [2.45, 7.21, 10.8], [2.45, 10.75, 10.8], [3.04, 12.57, 10.98], [4.83, 8.98, 11.21], [0.96, 11.22, 11.85], [0.96, 13.92, 11.85], [3.4, 10.34, 12.41], [3.4, 7.62, 12.41], [2.36, 12.57, 13.06], [0.59, 8.98, 13.2], [0.0, 7.18, 13.43], [0.0, 10.77, 13.43], [4.34, 12.57, 13.65], [2.57, 8.98, 13.79], [1.52, 11.21, 14.45], [1.52, 13.93, 14.45], [3.98, 10.34, 15.02], [3.98, 7.62, 15.02], [0.1, 12.57, 15.68], [1.88, 8.98, 15.82], [2.46, 7.18, 16.04], [2.46, 10.77, 16.04], [3.05, 12.57, 16.27], [4.82, 8.98, 16.41], [0.94, 11.21, 17.06], [0.94, 13.93, 17.06], [3.4, 10.34, 17.64], [3.4, 7.62, 17.64], [2.36, 12.57, 18.29], [0.59, 8.98, 18.43], [0.0, 7.18, 18.65], [0.0, 10.77, 18.65], [4.34, 12.57, 18.88], [2.57, 8.98, 19.02], [1.52, 11.21, 19.67], [1.52, 13.93, 19.67], [3.98, 10.33, 20.26], [3.99, 7.61, 20.28], [0.1, 12.57, 20.85], [1.89, 8.97, 21.09], [2.47, 7.17, 21.26], [2.46, 10.79, 21.23], [3.04, 12.57, 21.48], [4.82, 8.98, 21.62], [0.92, 11.21, 22.24], [0.92, 13.94, 22.24], [3.42, 10.35, 22.87], [3.41, 7.57, 22.93], [2.34, 12.57, 23.46], [0.47, 8.96, 23.72], [0.03, 7.12, 23.87], [4.91, 10.86, 23.83], [4.25, 12.57, 24.12], [2.46, 9.02, 24.12], [1.56, 11.1, 24.7], [1.56, 14.04, 24.7], [2.68, 14.01, 35.72], [0.19, 1.08, 35.84], [1.07, 14.01, 33.46], [3.53, 1.09, 33.48], [4.39, 14.02, 31.18], [1.93, 1.09, 31.18], [2.82, 14.01, 28.95], [0.33, 1.1, 28.91], [1.3, 14.11, 26.59], [3.7, 1.07, 26.69], [2.68, 2.52, 35.72], [0.19, 3.95, 35.84], [1.07, 2.52, 33.46], [3.53, 3.96, 33.48], [4.39, 2.52, 31.18], [1.93, 3.96, 31.18], [2.76, 2.51, 28.93], [0.27, 3.99, 28.88], [1.09, 2.64, 26.66], [3.57, 3.87, 26.68], [2.68, 5.39, 35.72], [0.19, 6.83, 35.84], [1.07, 5.39, 33.46], [3.53, 6.83, 33.48], [4.39, 5.4, 31.18], [1.93, 6.83, 31.18], [2.69, 5.4, 28.77], [0.27, 6.8, 28.88], [0.92, 5.39, 26.39], [3.56, 6.91, 26.68], [2.68, 8.27, 35.72], [0.19, 9.7, 35.84], [1.07, 8.27, 33.46], [3.53, 9.71, 33.48], [4.39, 8.27, 31.18], [1.93, 9.71, 31.18], [2.76, 8.28, 28.93], [0.33, 9.69, 28.9], [1.08, 8.14, 26.65], [3.69, 9.71, 26.69], [2.68, 11.14, 35.72], [0.19, 12.57, 35.84], [1.07, 11.14, 33.46], [3.53, 12.58, 33.48], [4.39, 11.14, 31.18], [1.93, 12.58, 31.18], [2.82, 11.15, 28.95], [0.37, 12.58, 28.9], [1.29, 11.04, 26.59], [3.81, 12.58, 26.72]], "relaxed_positions_A": [[3.26, 3.43, 7.36], [3.26, 0.16, 7.36], [2.61, 5.39, 7.96], [0.54, 1.8, 7.9], [4.82, 0.12, 8.31], [4.82, 3.47, 8.31], [4.58, 5.39, 8.29], [2.49, 1.8, 8.37], [1.48, 4.02, 9.2], [1.48, 6.75, 9.2], [4.0, 3.17, 9.88], [4.0, 0.42, 9.88], [0.15, 5.39, 10.45], [1.85, 1.8, 10.55], [2.45, 0.03, 10.8], [2.45, 3.56, 10.8], [3.04, 5.39, 10.98], [4.83, 1.8, 11.21], [0.96, 4.04, 11.85], [0.96, 6.74, 11.85], [3.4, 3.16, 12.41], [3.4, 0.43, 12.41], [2.36, 5.39, 13.06], [0.59, 1.8, 13.2], [0.0, 0.0, 13.43], [0.0, 3.59, 13.43], [4.34, 5.39, 13.65], [2.57, 1.8, 13.79], [1.52, 4.03, 14.45], [1.52, 6.75, 14.45], [3.98, 3.16, 15.02], [3.98, 0.43, 15.02], [0.1, 5.39, 15.68], [1.88, 1.8, 15.82], [2.46, 0.0, 16.04], [2.46, 3.59, 16.04], [3.05, 5.39, 16.27], [4.82, 1.8, 16.41], [0.94, 4.03, 17.06], [0.94, 6.75, 17.06], [3.4, 3.16, 17.64], [3.4, 0.43, 17.64], [2.36, 5.39, 18.29], [0.59, 1.8, 18.43], [0.0, 0.0, 18.65], [0.0, 3.59, 18.65], [4.34, 5.39, 18.88], [2.57, 1.8, 19.02], [1.52, 4.03, 19.67], [1.52, 6.75, 19.67], [3.99, 3.16, 20.26], [3.98, 0.45, 20.24], [0.11, 5.39, 20.9], [1.88, 1.81, 21.06], [2.47, 14.36, 21.25], [2.47, 3.6, 21.28], [3.06, 5.39, 21.51], [4.82, 1.81, 21.64], [0.95, 4.04, 22.28], [0.95, 6.74, 22.28], [3.41, 3.19, 22.91], [3.42, 0.44, 22.85], [2.42, 5.39, 23.57], [0.5, 1.82, 23.69], [4.93, 14.29, 23.8], [0.03, 3.66, 23.86], [4.37, 5.39, 24.12], [2.47, 1.75, 24.19], [1.58, 3.91, 24.92], [1.58, 6.87, 24.92], [3.26, 10.62, 7.36], [3.26, 7.34, 7.36], [2.61, 12.57, 7.96], [0.54, 8.98, 7.9], [4.82, 7.3, 8.31], [4.82, 10.66, 8.31], [4.58, 12.57, 8.29], [2.49, 8.98, 8.37], [1.48, 11.2, 9.2], [1.48, 13.94, 9.2], [4.0, 10.35, 9.88], [4.0, 7.61, 9.88], [0.15, 12.57, 10.45], [1.85, 8.98, 10.55], [2.45, 7.21, 10.8], [2.45, 10.75, 10.8], [3.04, 12.57, 10.98], [4.83, 8.98, 11.21], [0.96, 11.22, 11.85], [0.96, 13.92, 11.85], [3.4, 10.34, 12.41], [3.4, 7.62, 12.41], [2.36, 12.57, 13.06], [0.59, 8.98, 13.2], [0.0, 7.18, 13.43], [0.0, 10.77, 13.43], [4.34, 12.57, 13.65], [2.57, 8.98, 13.79], [1.52, 11.21, 14.45], [1.52, 13.93, 14.45], [3.98, 10.34, 15.02], [3.98, 7.62, 15.02], [0.1, 12.57, 15.68], [1.88, 8.98, 15.82], [2.46, 7.18, 16.04], [2.46, 10.77, 16.04], [3.05, 12.57, 16.27], [4.82, 8.98, 16.41], [0.94, 11.21, 17.06], [0.94, 13.93, 17.06], [3.4, 10.34, 17.64], [3.4, 7.62, 17.64], [2.36, 12.57, 18.29], [0.59, 8.98, 18.43], [0.0, 7.18, 18.65], [0.0, 10.77, 18.65], [4.34, 12.57, 18.88], [2.57, 8.98, 19.02], [1.52, 11.21, 19.67], [1.52, 13.93, 19.67], [3.98, 10.32, 20.24], [3.99, 7.61, 20.26], [0.1, 12.57, 20.88], [1.88, 8.97, 21.06], [2.47, 7.17, 21.28], [2.47, 10.78, 21.25], [3.05, 12.57, 21.47], [4.82, 8.97, 21.64], [0.93, 11.19, 22.22], [0.93, 13.95, 22.22], [3.42, 10.33, 22.85], [3.41, 7.58, 22.91], [2.37, 12.57, 23.52], [0.5, 8.96, 23.69], [0.03, 7.12, 23.86], [4.93, 10.85, 23.8], [4.3, 12.57, 24.03], [2.47, 9.03, 24.19], [1.57, 11.08, 24.7], [1.57, 14.07, 24.7], [2.61, 14.01, 35.8], [0.13, 1.07, 35.92], [1.0, 14.01, 33.55], [3.46, 1.08, 33.57], [4.32, 14.01, 31.27], [1.86, 1.08, 31.27], [2.78, 14.0, 29.02], [0.29, 1.09, 28.96], [1.22, 14.09, 26.62], [3.63, 1.09, 26.74], [2.61, 2.51, 35.8], [0.13, 3.95, 35.92], [1.0, 2.51, 33.55], [3.46, 3.95, 33.57], [4.32, 2.52, 31.27], [1.86, 3.95, 31.27], [2.72, 2.52, 28.98], [0.24, 3.98, 28.96], [1.02, 2.66, 26.68], [3.57, 3.9, 26.78], [2.61, 5.39, 35.8], [0.13, 6.82, 35.92], [1.0, 5.39, 33.55], [3.46, 6.83, 33.57], [4.32, 5.39, 31.27], [1.86, 6.83, 31.27], [2.66, 5.39, 28.88], [0.24, 6.8, 28.96], [0.94, 5.39, 26.46], [3.57, 6.87, 26.78], [2.61, 8.26, 35.8], [0.13, 9.69, 35.92], [1.0, 8.26, 33.55], [3.46, 9.7, 33.57], [4.32, 8.26, 31.27], [1.86, 9.7, 31.27], [2.72, 8.26, 28.98], [0.29, 9.68, 28.96], [1.02, 8.12, 26.67], [3.63, 9.68, 26.74], [2.61, 11.13, 35.8], [0.13, 12.57, 35.92], [1.0, 11.13, 33.55], [3.46, 12.57, 33.57], [4.32, 11.14, 31.27], [1.86, 12.57, 31.27], [2.78, 11.14, 29.02], [0.32, 12.57, 28.99], [1.22, 11.06, 26.62], [3.75, 12.57, 26.85]], "largest_force_eV_per_A": 0.05}, "run_times": ["structure search with the learned potential PET-MAD and D3 (190 atoms): 372 s on 16 vCPUs (AMD EPYC).", "r²SCAN+rVV10 potentials and edges of a bulk crystal in our DFT code (20 atoms): 5 s on 16 vCPUs (AMD EPYC).", "HSE06 band edges of a bulk crystal in our DFT code (20 atoms): 11 s on 16 vCPUs (AMD EPYC).", "r²SCAN+rVV10 relaxation of a slab in our DFT code, 3 runs (50 to 190 atoms): 61 to 619 s each on 16 vCPUs (AMD EPYC, Intel Xeon).", "r²SCAN+rVV10 single point of a slab in our DFT code, 3 runs (50 to 190 atoms): 48 to 338 s each on 16 vCPUs (Intel Xeon)."]}